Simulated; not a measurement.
{"formula": "AgInW2O8", "space_group": "C2/c", "property": "phonon spectrum", "method": {"name": "harmonic phonons by finite displacements in r²SCAN", "program": "The DFT code for the forces and phonopy 4.13 for the interpolation, with our own scripts for the force constants and sums", "known_error": "In our tests of r²SCAN on insulators without moments, the highest optical frequency at Γ, without any longitudinal shift, was typically 1.3% from the measured one (91 crystals) and the entropy at 298 K 1.2% (62), with nine in ten within about 6 and 4%, but one soft polar mode was 30% too low."}, "notes": ["The force constants are from frozen waves at 6 distinct wavevectors, on a superlattice that is at least 10 Å across.", "The LO–TO splitting is from Born charges and ε∞ found by perturbation theory with r²SCAN.", "The optical frequencies at Γ are without the shift of the longitudinal modes.", "The sums over the modes are given whether or not the crystal survives to each temperature, and leave out anharmonicity and thermal expansion.", "An instability between the calculated wavevectors could be missed, as could a weak one to a uniform strain.", "The Debye temperature is that of a Debye spectrum with the same mean frequency, and can lie far from the usual one, which rests on the sound waves.", "The dispersion's lines are in the reciprocal axes of the conventional cell, and run from Γ up to the wave that doubles the primitive cell. A point with * is interpolated, which is least sure for the lowest branches, and can make a real mode imaginary. At ζ = 0 the longitudinal modes have their shift for that direction.", "Wavevectors q are in the reciprocal axes of the conventional cell.", "The values leave out spin–orbit coupling.", "The remaining notes are on the crystal's structure and ground state.", "r²SCAN puts Cu's and Ag's filled d levels too high, so such a compound's gap is typically 0.8 to 1.5 eV too narrow, and can close."], "structure": {"cell": {"a": 10.026, "b": 11.815, "c": 5.061, "beta": 90.82}, "sites": [["Ag", "4e", 0, 0.1438, 0.25], ["In", "4e", 0, 0.667, 0.25], ["W", "8f", 0.2455, 0.4113, 0.2579], ["O", "8f", 0.1208, 0.3241, 0.1016], ["O", "8f", 0.1352, 0.1914, 0.6336], ["O", "8f", 0.14, 0.4428, 0.5694], ["O", "8f", 0.1594, 0.0412, 0.0385]], "relaxed_in": "r²SCAN", "starting_structure": "a guess, made by putting other elements into another crystal's structure, and relaxing or resizing it with learned potentials"}, "values": {"has_imaginary_modes": false, "highest_frequency_cm-1": 909, "optical_frequencies_at_gamma_cm-1": [54, 64, 74, 85, 87, 98, 99, 100, 111, 114, 115, 139, 143, 145, 149, 156, 159, 176, 178, 184, 189, 223, 223, 230, 234, 236, 237, 242, 258, 265, 276, 284, 291, 303, 314, 324, 326, 338, 348, 351, 368, 384, 385, 410, 413, 444, 448, 462, 471, 494, 507, 525, 549, 579, 605, 656, 669, 685, 690, 693, 705, 763, 764, 778, 868, 875, 876, 881, 897], "highest_longitudinal_frequency_at_gamma_cm-1": 904, "frequencies_at_zone_boundary_cm-1": {"q = (1/2, 1/2, 0)": [35, 46, 47, 59, 77, 78, 85, 87, 92, 93, 103, 108, 120, 126, 134, 135, 150, 152, 158, 165, 169, 170, 183, 186, 212, 222, 231, 235, 242, 244, 250, 267, 269, 275, 286, 292, 296, 297, 322, 334, 357, 362, 363, 370, 376, 381, 412, 415, 438, 450, 469, 476, 491, 508, 540, 550, 590, 594, 672, 674, 690, 693, 697, 708, 758, 759, 843, 855, 876, 891, 897, 901], "q = (1, 0, 0)": [40, 54, 58, 63, 67, 73, 93, 94, 95, 98, 102, 111, 115, 128, 134, 137, 144, 149, 161, 164, 172, 176, 177, 180, 216, 219, 231, 237, 238, 248, 249, 258, 273, 276, 279, 287, 289, 314, 323, 339, 346, 364, 365, 375, 384, 393, 396, 411, 432, 442, 447, 488, 496, 515, 532, 550, 578, 596, 668, 678, 682, 687, 709, 737, 759, 772, 774, 875, 876, 885, 901, 909], "q = (1, 0, 1/2)": [59, 59, 72, 72, 80, 80, 86, 86, 104, 104, 117, 117, 125, 125, 143, 143, 156, 156, 168, 168, 178, 178, 187, 187, 201, 201, 228, 228, 238, 238, 265, 265, 273, 273, 281, 281, 318, 318, 326, 326, 350, 350, 359, 359, 402, 402, 404, 404, 437, 437, 456, 456, 519, 519, 526, 526, 636, 636, 653, 653, 695, 695, 712, 712, 773, 773, 820, 820, 873, 873, 901, 901], "q = (1/2, 1/2, 1/2)": [64, 70, 73, 80, 80, 84, 85, 86, 92, 95, 98, 107, 120, 130, 142, 152, 154, 157, 165, 173, 180, 181, 182, 189, 205, 215, 216, 220, 236, 248, 260, 265, 267, 280, 294, 297, 300, 316, 320, 334, 342, 352, 353, 364, 386, 400, 400, 413, 440, 444, 453, 466, 515, 518, 527, 527, 622, 633, 663, 666, 695, 699, 716, 743, 753, 775, 794, 852, 870, 878, 880, 905], "q = (0, 0, 1/2)": [68, 68, 74, 74, 83, 83, 86, 86, 99, 99, 104, 104, 105, 105, 140, 140, 157, 157, 174, 174, 180, 180, 190, 190, 210, 210, 218, 218, 240, 240, 275, 275, 276, 276, 295, 295, 300, 300, 333, 333, 338, 338, 359, 359, 383, 383, 411, 411, 451, 451, 460, 460, 516, 516, 528, 528, 625, 625, 668, 668, 704, 704, 722, 722, 775, 775, 817, 817, 876, 876, 891, 891]}, "dispersion_cm-1": {"(ζ, 0, 0)": {"ζ = 0": [0, 0, 0, 54, 64, 74, 85, 87, 99, 100, 101, 112, 114, 115, 140, 143, 145, 149, 159, 168, 176, 178, 184, 195, 223, 229, 230, 236, 236, 237, 242, 262, 265, 277, 291, 299, 303, 314, 326, 330, 339, 348, 351, 368, 384, 385, 410, 413, 444, 458, 462, 471, 494, 507, 537, 549, 587, 605, 656, 669, 685, 690, 694, 705, 763, 764, 868, 872, 875, 876, 892, 897], "ζ = 1/2*": [34, 41, 58, 58, 70, 78, 81, 82, 91, 94, 108, 112, 119, 122, 130, 140, 147, 150, 163, 165, 165, 171, 180, 189, 221, 222, 226, 237, 242, 244, 247, 264, 272, 275, 281, 291, 293, 315, 321, 337, 341, 353, 360, 373, 385, 390, 404, 413, 438, 454, 457, 480, 490, 508, 540, 550, 589, 596, 662, 675, 686, 697, 699, 706, 758, 762, 831, 873, 876, 890, 899, 899], "ζ = 1": [40, 54, 58, 63, 67, 73, 93, 94, 95, 98, 102, 111, 115, 128, 134, 137, 144, 149, 161, 164, 172, 176, 177, 180, 216, 219, 231, 237, 238, 248, 249, 258, 273, 276, 279, 287, 289, 314, 323, 339, 346, 364, 365, 375, 384, 393, 396, 411, 432, 442, 447, 488, 496, 515, 532, 550, 578, 596, 668, 678, 682, 687, 709, 737, 759, 772, 774, 875, 876, 885, 901, 909]}, "(0, ζ, 0)": {"ζ = 0": [0, 0, 0, 54, 64, 74, 85, 88, 98, 99, 100, 111, 114, 116, 139, 143, 145, 149, 156, 166, 178, 184, 187, 189, 223, 223, 230, 234, 237, 237, 243, 258, 265, 277, 284, 292, 303, 314, 324, 326, 348, 351, 363, 368, 384, 385, 413, 419, 444, 448, 462, 489, 494, 522, 525, 549, 579, 605, 669, 679, 685, 693, 705, 761, 763, 764, 778, 873, 876, 881, 897, 901], "ζ = 1/2*": [22, 38, 56, 62, 62, 71, 80, 93, 94, 96, 105, 113, 118, 120, 139, 142, 147, 153, 161, 162, 168, 178, 182, 186, 216, 222, 230, 236, 236, 240, 251, 255, 270, 278, 283, 296, 298, 298, 316, 343, 353, 361, 366, 370, 376, 381, 412, 418, 437, 445, 453, 491, 493, 519, 529, 549, 579, 601, 670, 680, 681, 691, 707, 745, 758, 772, 778, 876, 878, 884, 892, 907], "ζ = 1": [40, 54, 58, 63, 67, 73, 93, 94, 95, 98, 102, 111, 115, 128, 134, 137, 144, 149, 161, 164, 172, 176, 177, 180, 216, 219, 231, 237, 238, 248, 249, 258, 273, 276, 279, 287, 289, 314, 323, 339, 346, 364, 365, 375, 384, 393, 396, 411, 432, 442, 447, 488, 496, 515, 532, 550, 578, 596, 668, 678, 682, 687, 709, 737, 759, 772, 774, 875, 876, 885, 901, 909]}, "(0, 0, ζ)": {"ζ = 0": [0, 0, 0, 54, 64, 74, 85, 87, 99, 100, 100, 111, 114, 115, 139, 143, 145, 149, 157, 159, 176, 178, 184, 190, 223, 223, 230, 236, 237, 238, 242, 260, 265, 277, 291, 303, 314, 324, 326, 339, 348, 351, 356, 368, 384, 385, 410, 413, 444, 449, 462, 471, 494, 507, 547, 549, 605, 656, 669, 685, 686, 690, 705, 708, 763, 764, 822, 868, 875, 876, 883, 897], "ζ = 1/4*": [45, 45, 62, 69, 77, 79, 81, 87, 91, 96, 106, 108, 108, 115, 128, 145, 154, 158, 158, 168, 170, 179, 193, 193, 213, 215, 218, 239, 242, 250, 256, 256, 267, 272, 296, 302, 314, 318, 329, 330, 349, 351, 353, 359, 376, 394, 398, 418, 446, 451, 462, 465, 497, 510, 539, 544, 612, 641, 662, 685, 689, 703, 712, 717, 766, 770, 817, 847, 873, 882, 884, 896], "ζ = 1/2": [68, 68, 74, 74, 83, 83, 86, 86, 99, 99, 104, 104, 105, 105, 140, 140, 157, 157, 174, 174, 180, 180, 190, 190, 210, 210, 218, 218, 240, 240, 275, 275, 276, 276, 295, 295, 300, 300, 333, 333, 338, 338, 359, 359, 383, 383, 411, 411, 451, 451, 460, 460, 516, 516, 528, 528, 625, 625, 668, 668, 704, 704, 722, 722, 775, 775, 817, 817, 876, 876, 891, 891]}}, "density_of_states": {"bin_width_cm-1": 50, "percent_of_modes": [1, 12, 10, 10, 9, 8, 7, 7, 5, 4, 5, 1, 2, 5, 3, 3, 1, 5, 1]}, "mean_frequency_cm-1": 364, "mean_frequency_by_element_cm-1": {"Ag": 99, "In": 165, "W": 193, "O": 464}, "debye_temperature_of_the_mean_frequency_K": 697, "widest_gap_cm-1": 27, "branch_groups": [{"branches": 48, "range_cm-1": [0, 421], "kinetic_energy_percent": {"O": 52, "W": 23, "Ag": 12, "In": 12}}, {"branches": 8, "range_cm-1": [432, 551], "kinetic_energy_percent": {"O": 95}}, {"branches": 16, "range_cm-1": [578, 909], "kinetic_energy_percent": {"O": 95}}], "zero_point_energy_meV_per_atom": 67.6, "vibrational_free_energy_meV_per_atom": {"50 K": 67, "100 K": 65, "200 K": 54, "298 K": 36, "600 K": -57, "1000 K": -234}, "vibrational_entropy_J_per_K_mol_atoms": {"50 K": 2.0, "100 K": 6.3, "200 K": 14.7, "298 K": 21.5, "600 K": 36.3, "1000 K": 48.3}, "isochoric_heat_capacity_J_per_K_mol_atoms": {"50 K": 3.9, "100 K": 8.9, "200 K": 15.3, "298 K": 18.8, "600 K": 22.9, "1000 K": 24.1}, "isochoric_specific_heat_at_298_K_J_per_g_K": 0.315, "mean_on_site_force_constant_N_per_m": {"Ag": 74, "In": 233, "W": 740, "O": 252}, "rms_displacement_along_one_axis_at_298_K_Å": {"Ag": 0.102, "In": 0.078, "W": 0.072, "O": 0.092}, "rms_displacement_along_one_axis_at_0_K_Å": {"Ag": 0.042, "In": 0.034, "W": 0.028, "O": 0.056}, "rms_displacement_by_axis_at_298_K_Å": {"Ag": {"a": 0.093, "b": 0.115, "c": 0.097}, "In": {"a": 0.07, "b": 0.087, "c": 0.076}, "W": {"a": 0.076, "b": 0.078, "c": 0.061}, "O": {"a": 0.091, "b": 0.098, "c": 0.087}}}, "ground_state": {"method": "r²SCAN", "program": "dft", "energy_above_hull_meV_per_atom": 0, "magnetic_order": "none"}, "notes_on_the_results": {"notes": ["The zone's boundary is listed only where a wave doubles the cell. The softest mode there has 47% of its kinetic energy on W, 23% on Ag, 16% on In and 15% on O. Ag moves furthest."]}, "run_times": {"this_property": ["r²SCAN single point, 168 runs: from 12 s (24 atoms, 96 k-points) to 96 s (48 atoms, 48 k-points) on 16 vCPUs, summing to 2.2 h.", "r²SCAN DFPT permittivity and Born charges with their ground state (24 atoms, 54 k-points, further k-points of its own for the field's response): 57 s on 16 vCPUs (Intel Xeon).", "phonopy, phonon spectrum and thermal properties from given force constants (24 atoms): 6 s on 4 vCPUs (AMD EPYC).", "phonopy, phonon density of states from given force constants (24 atoms): 3 s on 4 vCPUs (AMD EPYC).", "phonopy, phonon dispersion from given force constants (24 atoms): 1 s on 4 vCPUs (AMD EPYC).", "Together these used 36 vCPU-hours."]}}